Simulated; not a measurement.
{"formula": "BaAg2Ga5", "space_group": "Immm", "property": "plasma frequency and Fermi velocity", "method": {"name": "r²SCAN", "program": "The DFT code and BoltzTraP2 26.3.1", "known_error": "In our tests on 28 metals, its plasma frequencies missed the measured ones by 13% in the median and were mostly too high, most of all in the magnets Fe and FeSn, at 1.7 and 2.6 times the measured."}, "notes": ["BoltzTraP2 interpolated the bands from 2576 irreducible k-points. The sums over the Fermi surface are at 300 K, without spin–orbit coupling. The plasma frequency is Drude's, unscreened. All electrons are taken to have one mean free path λ, which isn't calculated. Correlations that make electrons heavier are left out."], "structure": {"cell": {"a": 4.402, "b": 7.309, "c": 10.483}, "sites": [["Ba", "2a", 0, 0, 0], ["Ag", "4j", 0.5, 0, 0.255], ["Ga", "2d", 0.5, 0, 0.5], ["Ga", "8l", 0, 0.1827, 0.365]], "relaxed_in": "r²SCAN", "starting_structure": "a guess, made by putting other elements into a known structure and scaling its cell"}, "values": {"plasma_frequency_eV": 5.12, "rms_fermi_velocity_1e5_m_per_s": 7.79, "resistivity_times_mean_free_path_1e-16_ohm_m2": 15.5, "lowest_plasma_frequency_eV": 4.66, "highest_plasma_frequency_eV": 5.64, "resistivity_times_mean_free_path_along_best_axis_1e-16_ohm_m2": 13.2, "resistivity_times_mean_free_path_along_worst_axis_1e-16_ohm_m2": 18.1}, "ground_state": {"method": "r²SCAN", "program": "dft", "energy_above_hull_meV_per_atom": 99, "magnetic_order": "none"}, "notes_on_the_results": {"notes": ["The plasma frequency is 5.64 eV along a, 5.02 along c and 4.66 along b, with a root mean square of 5.12. On their own k-mesh, these sums have 0.35 states per eV and atom at the Fermi level.", "The resistivity times λ is 13.2 × 10⁻¹⁶ Ω m² along a, 16.0 along c and 18.1 along b, with a harmonic mean of 15.5.", "The remaining notes are on the crystal's structure and ground state.", "The crystal's relaxation began in space group C2/m with 8 atoms in the primitive cell, and ended within 0.03 Å of the higher symmetry of space group Immm."]}, "run_times": {"this_property": ["r²SCAN single point with band energies, 8 runs (8 atoms, 288 k-points): from 7 s (bands at 139 k-points) to 38 s (bands at 976 k-points) on 16 vCPUs, summing to 2.5 min.", "BoltzTraP2, band interpolation and Boltzmann transport, 4 runs (8 atoms, 4 bands): from 6 s (139 irreducible k-points) to 40 s (2,576 irreducible k-points) on 4 vCPUs (AMD EPYC), summing to 61 s.", "Together these used 43 vCPU-minutes."]}}